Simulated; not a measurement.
{"subject": "Diffusion of As as an interstitial, or on a site beside an interstitial Si atom, at charge 0, along the Σ19 (331)[1-10] symmetric tilt boundary of Si (diamond)", "series": ["Interstitials diffusing along the Σ19 (331)[1-10] symmetric tilt boundary of Si (diamond), in which the moving element or its charge changes", "Diffusion of As as an interstitial, or on a site beside an interstitial Si atom, at charge 0, along grain boundaries of Si (diamond), in which the boundary changes"], "method": "Plane-wave PAW r²SCAN, at a cutoff of 390 eV, with no spin–orbit coupling, zero-point energy, tunnelling or entropy. The periodic cell has 156 sites and one defect, 10.2 Å from its images. Its size is fixed, as are the atoms at its second boundary, 16.3 Å away. The perfect crystal's cell has 216 sites, and meshes that are about as dense. A learned potential proposed the defect's forms and the hops between them, some of several atoms at once, within about 4.5 Å of the boundary. An optimiser of ours then relaxed on r²SCAN's forces the forms that might be lowest, and the forms and saddles of the lowest routes, aiming at 0.03 eV/Å, on 5 k-points and with a Gaussian smearing of 0.01 eV. For some lesser hop it found only a path that stays under the route's top, and no saddle. Hops in which atoms pass from site to site in a ring round the cell were left out. Each relaxed hop was traced from end to end, in steps that move no atom by more than about 0.7 Å, so a short one may have no points but its ends and its top. No frequencies were calculated. Each energy is a single point on 5 k-points, with a search for lower electronic states, extrapolated from a smearing of 0.01 eV. In the hybrids that search is the program's lighter one. The other methods are such single points on r²SCAN's deciding structures, on 5 k-points, scaled to their own volume of Si: HSE06 (300 eV, lengths × 0.999), DD-PBE0 (300 eV, lengths × 1.0024) and PBEsol (300 eV, lengths × 0.9978). Lengths, charges and moments are r²SCAN's. DD-PBE0 is a dielectric-dependent hybrid, whose share of exact exchange, 0.085, is one over r²SCAN's electronic permittivity of the host. Levels are means over the k-points, counted from the perfect crystal's valence edge. One with little share near the defect is the host's. A route is a chain of hops that carries As on without end, at least partly along the named direction, and its migration barrier is its highest point over that defect's lowest form. A guest and its vacancy or extra atom travel together, within about half the cell's width, so routes on which they part are left out. Each migration barrier counts from the lowest state in its own cell, so where the boundary binds the mover it can have a higher one than the crystal and still carry more.", "known_errors": "In random cases with a gap, a second search, twice as hard and on another potential, changed the easiest direction's value by 0.14 eV on average (10% of the mean value), and by over 0.1 eV in 2 of 12, and the other direction's by 0.05 eV on average (3% of the mean value), and by over 0.1 eV in 1 of 10. In tests, mostly of metals' grain boundaries, a new search in a cell of about twice the area changed the easiest direction's value by 0.15 eV on average (8% of the mean value), and by over 0.1 eV in 7 of 12, and the other direction's by 0.13 eV on average (6% of the mean value), and by over 0.1 eV in 3 of 11. One ordered boundary or interface at 0 K isn't a real one, which is more disordered and has many routes.", "lab_check": "Too few measurements could be compared to pass or fail our migration barriers in semiconductors. The mean error of r²SCAN was 1.39 eV for 5 activation energies of guests in polycrystalline Si, two of them of one guest (51% of their size, with 4 of ours too low). A dopant's measured one includes the cost of forming the defect that carries it, which a migration barrier doesn't. Counted instead from the dopant on its site, as we did only afterwards, As's two values are 30 and 33% too low.", "clean_boundary": {"method": "r²SCAN", "crystal": "diamond", "sigma": 19, "disorientation_deg": 26.53, "energy_J_m2": 0.342, "excess_volume_A": 0.04, "work_of_separation_J_m2": 3.09, "roomiest_hole_radius_A": 2.69, "roomiest_hole_radius_in_the_bulk_A": 2.36, "repeat_in_coincidence_cells": 1, "found_by": "A search of 798 trials on interatomic potentials, ranked by the learned PET-MAD, varied the grains' slide, the boundary's number of atoms and its repeat, at the crystal's composition. r²SCAN relaxed the lowest candidates, and this is the lowest of those that ended soundly, or the simplest that ties with it."}, "gap_of_the_perfect_crystal_eV": {"r²SCAN": 0.77, "HSE06": 1.13, "DD-PBE0": 0.99, "PBEsol": 0.47}, "doubts": ["Some of these results are doubtful; see the notes after them."], "in_the_perfect_crystal": [{"defect": "As as an interstitial, or on a site beside an interstitial Si atom", "searched": {"PET-MAD": {"starts": 104, "forms": 10, "paths": 164}, "r²SCAN": {"forms": 3, "paths": 5, "further_tops_looked_at": 27}}, "forms": [{"form": "A", "As": {"neighbours_A": {"Si": [2.27, 2.27]}, "next_atom_beyond_those_A": 2.71, "Voronoi_volume_A3": 19.9, "from_the_nearest_Si_site_A": 1.5, "moment_muB": 0.35}, "host_atoms_well_off_their_sites": 1, "levels": {"r²SCAN": {"highest_filled": {"eV": 0.02, "share_near_the_defect": 0.5}, "lowest_empty": {"eV": 0.56, "share_near_the_defect": 0.47}, "cell_moment_muB": 1.0}, "HSE06": {"highest_filled": {"eV": 0.11, "share_near_the_defect": 0.54}, "lowest_empty": {"eV": 0.93, "share_near_the_defect": 0.47}, "cell_moment_muB": 1.0}}, "over_the_lowest_form_eV": {"r²SCAN": 0.0}}], "main_hops": [{"hop": 1, "between_forms": ["A", "A"], "atoms_that_move_A": [["As", 1.95]], "As_at_the_top": {"neighbours_A": {"Si": [2.27, 2.27, 2.57, 2.57, 2.92, 2.92]}, "next_atom_beyond_those_A": 3.41, "Voronoi_volume_A3": 19.5, "moment_muB": 0.19}, "levels": {"r²SCAN": {"highest_filled": {"eV": 0.12, "share_near_the_defect": 0.54}, "lowest_empty": {"eV": 0.46, "share_near_the_defect": 0.53}, "cell_moment_muB": 1.0}}, "top_over_its_two_ends_eV": {"r²SCAN": [0.05, 0.05]}, "top_over_the_lowest_form_eV": {"r²SCAN": 0.05}}, {"hop": 2, "between_forms": ["A", "A"], "atoms_that_move_A": [["Si", 1.37], ["As", 0.98]], "As_at_the_top": {"neighbours_A": {"Si": [2.23, 2.33, 2.33]}, "next_atom_beyond_those_A": 2.94, "Voronoi_volume_A3": 19.4, "moment_muB": 0.03}, "levels": {"r²SCAN": {"highest_filled": {"eV": 0.37, "share_near_the_defect": 0.54}, "lowest_empty": {"eV": 0.91, "share_near_the_defect": 0.17}, "cell_moment_muB": 1.0}, "HSE06": {"highest_filled": {"eV": 0.51, "share_near_the_defect": 0.56}, "lowest_empty": {"eV": 1.27, "share_near_the_defect": 0.18}, "cell_moment_muB": 1.0}}, "top_over_its_two_ends_eV": {"r²SCAN": [0.16, 0.16]}, "top_over_the_lowest_form_eV": {"r²SCAN": 0.16}}], "lowest_route_in_any_direction": {"hops_in_a_repeat": 6, "repeat_A": 3.85, "highest_hop": 2, "migration_barrier_eV": {"r²SCAN": 0.16, "HSE06": 0.18, "DD-PBE0": 0.21, "PBEsol": 0.24}}}], "at_the_boundary": [{"defect": "As as an interstitial, or on a site beside an interstitial Si atom", "searched": {"PET-MAD": {"starts": 157, "forms": 85, "paths": 611}, "r²SCAN": {"forms": 13, "paths": 14, "further_tops_looked_at": 21}}, "forms": [{"form": "A", "As": {"height_A": 0.45, "neighbours_A": {"Si": [2.28, 2.3]}, "next_atom_beyond_those_A": 3.15, "Voronoi_volume_A3": 23.2, "from_the_nearest_Si_site_A": 1.81, "moment_muB": 0.49}, "levels": {"r²SCAN": {"highest_filled": {"eV": -0.28, "share_near_the_defect": 0.28}, "lowest_empty": {"eV": 0.47, "share_near_the_defect": 0.58}, "cell_moment_muB": 1.0}, "HSE06": {"highest_filled": {"eV": -0.27, "share_near_the_defect": 0.31}, "lowest_empty": {"eV": 0.85, "share_near_the_defect": 0.57}, "cell_moment_muB": 1.0}}, "over_the_lowest_form_eV": {"r²SCAN": 0.0}}, {"form": "B", "As": {"height_A": 0.0, "neighbours_A": {"Si": [2.29, 2.29]}, "next_atom_beyond_those_A": 2.98, "Voronoi_volume_A3": 23.0, "from_the_nearest_Si_site_A": 1.91, "moment_muB": 0.5}, "levels": {"r²SCAN": {"highest_filled": {"eV": -0.16, "share_near_the_defect": 0.3}, "lowest_empty": {"eV": 0.27, "share_near_the_defect": 0.51}, "cell_moment_muB": 1.0}}, "over_the_lowest_form_eV": {"r²SCAN": 0.48}}, {"form": "C", "As": {"height_A": 1.68, "neighbours_A": {"Si": [2.34, 2.37, 2.39]}, "next_atom_beyond_those_A": 3.15, "Voronoi_volume_A3": 22.3, "from_the_nearest_Si_site_A": 0.24, "moment_muB": 0.0}, "Si_atom_farthest_off_a_site": {"height_A": 0.19, "neighbours_A": {"Si": [2.47, 2.5, 2.51, 2.55, 2.58, 2.78, 2.95, 3.01]}, "next_atom_beyond_those_A": 3.52, "Voronoi_volume_A3": 17.9, "from_the_nearest_Si_site_A": 2.28}, "As_to_that_A": 5.62, "host_atoms_well_off_their_sites": 2, "levels": {"r²SCAN": {"highest_filled": {"eV": 0.65, "share_near_the_defect": 0.45}, "lowest_empty": {"eV": 0.91, "share_near_the_defect": 0.3}, "cell_moment_muB": 1.0}}, "over_the_lowest_form_eV": {"r²SCAN": 1.06}}, {"form": "D", "As": {"height_A": 1.69, "neighbours_A": {"Si": [2.28, 2.3]}, "next_atom_beyond_those_A": 2.59, "Voronoi_volume_A3": 18.7, "from_the_nearest_Si_site_A": 1.62, "moment_muB": 0.33}, "host_atoms_well_off_their_sites": 2, "levels": {"r²SCAN": {"highest_filled": {"eV": 0.2, "share_near_the_defect": 0.55}, "lowest_empty": {"eV": 0.68, "share_near_the_defect": 0.49}, "cell_moment_muB": 1.0}}, "over_the_lowest_form_eV": {"r²SCAN": 2.03}}], "main_hops": [{"hop": 1, "between_forms": ["A", "B"], "atoms_that_move_A": [["As", 2.18]], "As_at_the_top": {"height_A": 0.14, "neighbours_A": {"Si": [2.47, 2.56, 2.58, 2.68, 2.72, 2.9, 2.93]}, "next_atom_beyond_those_A": 3.58, "Voronoi_volume_A3": 20.5, "moment_muB": 0.22}, "levels": {"r²SCAN": {"highest_filled": {"eV": 0.37, "share_near_the_defect": 0.5}, "lowest_empty": {"eV": 0.73, "share_near_the_defect": 0.45}, "cell_moment_muB": 1.0}, "HSE06": {"highest_filled": {"eV": 0.5, "share_near_the_defect": 0.52}, "lowest_empty": {"eV": 1.08, "share_near_the_defect": 0.46}, "cell_moment_muB": 1.0}}, "top_over_its_two_ends_eV": {"r²SCAN": [0.69, 0.21]}, "top_over_the_lowest_form_eV": {"r²SCAN": 0.69}}, {"hop": 2, "between_forms": ["one that isn't listed", "one that isn't listed"], "atoms_that_move_A": [["As", 1.63], ["Si", 0.84], ["Si", 0.82], ["Si", 0.81]], "As_at_the_top": {"height_A": 1.9, "neighbours_A": {"Si": [2.3, 2.39, 2.46, 2.5, 2.53, 2.56]}, "next_atom_beyond_those_A": 3.24, "Voronoi_volume_A3": 16.7, "moment_muB": 0.07}, "levels": {"r²SCAN": {"highest_filled": {"eV": 0.6, "share_near_the_defect": 0.63}, "lowest_empty": {"eV": 0.89, "share_near_the_defect": 0.42}, "cell_moment_muB": 1.0}, "HSE06": {"highest_filled": {"eV": 0.77, "share_near_the_defect": 0.66}, "lowest_empty": {"eV": 1.25, "share_near_the_defect": 0.43}, "cell_moment_muB": 1.0}}, "top_over_the_lowest_form_eV": {"r²SCAN": 2.46}}, {"hop": 3, "between_forms": ["C", "D"], "atoms_that_move_A": [["Si", 3.34], ["Si", 3.07], ["As", 1.85], ["Si", 0.85]], "As_at_the_top": {"height_A": 1.75, "neighbours_A": {"Si": [2.29, 2.32, 2.35, 2.4]}, "next_atom_beyond_those_A": 3.37, "Voronoi_volume_A3": 20.1, "moment_muB": 0.03}, "levels": {"r²SCAN": {"highest_filled": {"eV": 0.62, "share_near_the_defect": 0.61}, "lowest_empty": {"eV": 0.92, "share_near_the_defect": 0.34}, "cell_moment_muB": 1.0}, "HSE06": {"highest_filled": {"eV": 0.84, "share_near_the_defect": 0.64}, "lowest_empty": {"eV": 1.28, "share_near_the_defect": 0.35}, "cell_moment_muB": 1.0}}, "top_over_its_two_ends_eV": {"r²SCAN": [1.43, 0.47]}, "top_over_the_lowest_form_eV": {"r²SCAN": 2.5}}], "lowest_route_along_[1-10]": {"hops_in_a_repeat": 2, "repeat_A": {"[1-10]": 3.85, "[11-6]": 0.0}, "highest_hop": 1, "migration_barrier_eV": {"r²SCAN": 0.69, "HSE06": 0.73, "DD-PBE0": 0.58, "PBEsol": 0.3}}, "lowest_route_along_[11-6]": {"hops_in_a_repeat": 8, "repeat_A": {"[1-10]": 1.93, "[11-6]": 8.39}, "highest_hop": 3, "migration_barrier_eV": {"r²SCAN": 2.5, "HSE06": 2.56, "DD-PBE0": 2.31, "PBEsol": 1.93}}}], "result": {"in the perfect crystal": {"migration_barrier_eV": {"r²SCAN": 0.16, "HSE06": 0.18, "DD-PBE0": 0.21, "PBEsol": 0.24}}, "along [1-10]": {"migration_barrier_eV": {"r²SCAN": 0.69, "HSE06": 0.73, "DD-PBE0": 0.58, "PBEsol": 0.3}}, "along [11-6]": {"migration_barrier_eV": {"r²SCAN": 2.5, "HSE06": 2.56, "DD-PBE0": 2.31, "PBEsol": 1.93}}, "segregation_energy_eV_negative_if_bound": {"r²SCAN": -2.0, "HSE06": -1.98, "DD-PBE0": -1.83, "PBEsol": -1.59}, "easiest_top_over_the_lowest_state_in_the_perfect_crystal_eV": {"r²SCAN": -1.31, "HSE06": -1.25, "DD-PBE0": -1.24, "PBEsol": -1.29}, "easiest_direction_less_the_perfect_crystal_eV": {"r²SCAN": 0.53, "HSE06": 0.55, "DD-PBE0": 0.38, "PBEsol": 0.06}, "agreement": "The methods agree on the sign. In r²SCAN, HSE06, DD-PBE0 and PBEsol the migration barrier is higher along the boundary. They span 0.49 eV, or 89% of the largest.", "with_the_segregation_energy_counted": {"about": "That difference plus the segregation energy is the change in the activation energy of the flux that this defect carries, while it's dilute and in equilibrium with the perfect crystal. A strongly bound one soon fills its sites, and then gains less. Another defect may carry more.", "easiest_direction_less_the_perfect_crystal_eV": {"r²SCAN": -1.47, "HSE06": -1.43, "DD-PBE0": -1.45, "PBEsol": -1.53}, "agreement": "The methods agree on the sign. In r²SCAN, HSE06, DD-PBE0 and PBEsol that flux has a lower activation energy along the boundary. They span 0.10 eV, or 7% of the largest."}, "log10_rates": {"about": "The common logarithm of (kT/h) exp(−E/kT), per second, with that migration barrier as E. The prefactor is assumed, and entropies and correlation are left out, so it may be off by a few powers of ten. It's for a defect that is already there.", "at_400_C": {"easiest direction": {"r²SCAN": 8.0, "HSE06": 7.7, "DD-PBE0": 8.8, "PBEsol": 10.9, "spread": 3.2}, "perfect crystal": {"r²SCAN": 11.9, "HSE06": 11.8, "DD-PBE0": 11.6, "PBEsol": 11.4, "spread": 0.5}}, "at_1000_C": {"easiest direction": {"r²SCAN": 10.7, "HSE06": 10.5, "DD-PBE0": 11.1, "PBEsol": 12.2, "spread": 1.7}, "perfect crystal": {"r²SCAN": 12.8, "HSE06": 12.7, "DD-PBE0": 12.6, "PBEsol": 12.5, "spread": 0.3}}}}, "structures": {"of": "As as an interstitial, or on a site beside an interstitial Si atom, at the boundary, relaxed in r²SCAN", "cell_A": [[5.7745, 8.3901, 0.0], [-5.7745, 8.3901, 0.0], [0.0, 0.0, 32.5489]], "boundary_at_z_A": 16.27, "symbols": "Si Si Si Si Si Si Si Si Si Si Si Si Si Si Si Si Si Si Si Si Si Si Si Si Si Si Si Si Si Si Si Si Si Si Si Si Si Si Si Si Si Si Si Si Si Si Si Si Si Si Si Si Si Si Si Si Si Si Si Si Si Si Si Si Si Si Si Si Si Si Si Si Si Si Si Si Si Si Si Si Si Si Si Si Si Si Si Si Si Si Si Si Si Si Si Si Si Si Si Si Si Si Si Si Si Si Si Si Si Si Si Si Si Si Si Si Si Si Si Si Si Si Si Si Si Si Si Si Si Si Si Si Si Si Si Si Si Si Si Si Si Si Si Si Si Si Si Si Si Si Si Si Si Si Si Si As", "lowest_form_A": [[1.92, 5.89, 0.0], [0.0, 4.56, 0.0], [1.92, 0.4, 1.19], [1.92, 7.52, 1.65], [1.92, 7.52, 30.9], [1.92, 0.4, 31.36], [0.0, 14.28, 0.0], [-1.92, 12.95, 0.0], [0.0, 8.79, 1.19], [0.0, 15.91, 1.65], [0.0, 15.91, 30.9], [0.0, 8.79, 31.36], [3.85, 14.28, 0.0], [1.92, 12.95, 0.0], [3.85, 8.79, 1.19], [3.85, 15.91, 1.65], [3.85, 15.91, 30.9], [3.85, 8.79, 31.36], [-0.0, 3.55, 2.19], [1.92, 2.26, 2.57], [1.92, 6.57, 3.74], [-0.0, 5.23, 3.88], [1.92, 1.32, 4.75], [0.0, 0.01, 5.16], [0.0, 4.34, 6.07], [1.92, 3.03, 6.35], [1.92, 7.49, 7.33], [-0.0, 6.16, 7.6], [1.92, 2.12, 8.51], [-0.0, 0.82, 8.88], [-0.0, 5.26, 9.78], [1.93, 3.93, 9.98], [1.93, 8.3, 11.06], [0.0, 6.98, 11.41], [1.92, 2.99, 12.09], [-0.01, 1.72, 12.47], [0.02, 6.05, 13.61], [1.92, 4.67, 13.67], [-0.03, 0.78, 14.57], [0.02, 7.9, 15.09], [-0.04, 2.43, 16.2], [1.93, 3.55, 15.7], [-0.02, 7.99, 17.48], [0.03, 0.89, 17.92], [1.92, 5.06, 18.97], [-0.08, 6.25, 19.06], [-0.0, 1.82, 20.03], [1.92, 3.13, 20.29], [-0.06, 7.14, 21.23], [1.92, 8.4, 21.51], [1.92, 4.04, 22.46], [-0.01, 5.35, 22.77], [0.02, 0.93, 23.68], [1.92, 2.26, 24.01], [-0.0, 6.22, 24.96], [1.92, 7.55, 25.22], [1.92, 3.11, 26.18], [-0.01, 4.41, 26.49], [0.0, 0.06, 27.38], [1.92, 1.37, 27.77], [-0.0, 5.27, 28.67], [1.92, 6.6, 28.81], [1.92, 2.27, 29.97], [-0.0, 3.57, 30.36], [-1.92, 11.94, 2.19], [0.0, 10.65, 2.59], [-0.0, 14.96, 3.73], [-1.92, 13.62, 3.88], [0.0, 9.72, 4.8], [-1.92, 8.4, 5.16], [-1.92, 12.74, 6.07], [0.0, 11.43, 6.42], [0.0, 15.88, 7.31], [-1.92, 14.54, 7.6], [0.0, 10.54, 8.61], [-1.92, 9.21, 8.88], [-1.92, 13.65, 9.78], [0.0, 12.35, 10.15], [-0.01, 16.68, 11.03], [-1.93, 15.37, 11.41], [0.0, 11.47, 12.35], [-1.91, 10.11, 12.47], [-1.94, 14.44, 13.61], [-0.0, 13.18, 14.04], [-1.89, 9.17, 14.57], [-1.94, 16.29, 15.08], [-1.88, 10.82, 16.2], [-0.01, 12.23, 16.27], [-1.91, 16.38, 17.48], [-1.95, 9.28, 17.92], [-0.02, 13.23, 18.5], [-1.84, 14.64, 19.06], [-1.92, 10.22, 20.03], [0.0, 11.54, 20.2], [-1.87, 15.53, 21.23], [0.04, 16.82, 21.53], [0.0, 12.42, 22.4], [-1.91, 13.74, 22.77], [-1.95, 9.32, 23.68], [-0.0, 10.62, 23.94], [-1.92, 14.61, 24.96], [0.0, 15.95, 25.22], [-0.0, 11.48, 26.14], [-1.92, 12.8, 26.49], [-1.93, 8.45, 27.38], [0.0, 9.76, 27.75], [-1.92, 13.66, 28.67], [0.0, 14.99, 28.81], [0.0, 10.66, 29.96], [-1.92, 11.96, 30.36], [1.92, 11.94, 2.19], [3.85, 10.65, 2.59], [3.85, 14.96, 3.73], [1.92, 13.62, 3.89], [3.85, 9.72, 4.8], [1.92, 8.4, 5.17], [1.92, 12.74, 6.08], [3.85, 11.43, 6.42], [3.85, 15.88, 7.31], [1.92, 14.55, 7.61], [3.85, 10.54, 8.61], [1.92, 9.21, 8.9], [1.92, 13.66, 9.81], [3.85, 12.35, 10.15], [3.86, 16.68, 11.03], [1.93, 15.38, 11.43], [3.84, 11.47, 12.35], [1.92, 10.13, 12.53], [1.92, 14.48, 13.65], [3.85, 13.18, 14.04], [1.93, 9.22, 14.64], [1.93, 16.34, 15.07], [1.93, 10.89, 16.28], [3.86, 12.23, 16.27], [1.92, 16.37, 17.45], [1.92, 9.26, 17.93], [3.87, 13.23, 18.5], [1.92, 14.52, 18.89], [1.92, 10.2, 20.03], [3.85, 11.54, 20.2], [1.92, 15.45, 21.11], [3.8, 16.82, 21.53], [3.85, 12.42, 22.4], [1.92, 13.74, 22.73], [1.92, 9.29, 23.66], [3.85, 10.62, 23.94], [1.92, 14.61, 24.93], [3.84, 15.95, 25.22], [3.85, 11.48, 26.14], [1.92, 12.79, 26.46], [1.92, 8.44, 27.38], [3.85, 9.76, 27.75], [1.92, 13.65, 28.66], [3.85, 14.99, 28.81], [3.85, 10.66, 29.96], [1.92, 11.96, 30.35], [1.93, 5.58, 16.73]], "top_of_the_easiest_route_A": [[1.92, 5.89, 0.0], [0.0, 4.56, 0.0], [1.92, 0.4, 1.19], [1.92, 7.52, 1.65], [1.92, 7.52, 30.9], [1.92, 0.4, 31.36], [0.0, 14.28, 0.0], [-1.92, 12.95, 0.0], [0.0, 8.79, 1.19], [0.0, 15.91, 1.65], [0.0, 15.91, 30.9], [0.0, 8.79, 31.36], [3.85, 14.28, 0.0], [1.92, 12.95, 0.0], [3.85, 8.79, 1.19], [3.85, 15.91, 1.65], [3.85, 15.91, 30.9], [3.85, 8.79, 31.36], [0.0, 3.56, 2.2], [1.93, 2.26, 2.59], [1.93, 6.58, 3.74], [0.0, 5.24, 3.9], [1.93, 1.34, 4.79], [0.0, 0.03, 5.18], [0.0, 4.37, 6.09], [1.93, 3.05, 6.41], [1.93, 7.52, 7.34], [0.0, 6.18, 7.61], [1.93, 2.17, 8.6], [0.0, 0.84, 8.91], [0.01, 5.3, 9.8], [1.93, 3.98, 10.1], [1.94, 8.34, 11.08], [0.02, 7.01, 11.43], [1.92, 3.09, 12.27], [-0.0, 1.77, 12.51], [0.02, 6.11, 13.67], [1.94, 4.74, 13.97], [-0.04, 0.82, 14.6], [-0.01, 8.05, 15.05], [-0.03, 2.43, 16.26], [1.91, 3.69, 16.16], [-0.01, 8.08, 17.52], [-0.03, 0.84, 17.93], [1.94, 4.86, 18.52], [-0.02, 6.16, 18.93], [-0.02, 1.8, 20.02], [1.9, 3.13, 20.2], [-0.02, 7.07, 21.16], [1.92, 8.37, 21.48], [1.91, 4.02, 22.39], [-0.01, 5.33, 22.75], [-0.0, 0.88, 23.64], [1.92, 2.21, 23.93], [-0.0, 6.2, 24.94], [1.92, 7.54, 25.21], [1.92, 3.08, 26.12], [-0.01, 4.39, 26.47], [-0.0, 0.04, 27.37], [1.92, 1.36, 27.74], [-0.0, 5.26, 28.66], [1.92, 6.59, 28.8], [1.92, 2.27, 29.95], [-0.0, 3.56, 30.35], [-1.92, 11.95, 2.2], [0.0, 10.65, 2.6], [0.0, 14.97, 3.74], [-1.92, 13.64, 3.9], [0.0, 9.74, 4.81], [-1.92, 8.42, 5.18], [-1.92, 12.76, 6.09], [0.0, 11.45, 6.43], [0.0, 15.9, 7.33], [-1.92, 14.57, 7.62], [0.01, 10.57, 8.63], [-1.92, 9.24, 8.91], [-1.92, 13.69, 9.81], [0.0, 12.38, 10.16], [0.0, 16.72, 11.07], [-1.92, 15.4, 11.44], [0.01, 11.51, 12.36], [-1.92, 10.17, 12.5], [-1.93, 14.48, 13.65], [0.01, 13.2, 14.06], [-1.97, 9.26, 14.61], [-1.96, 16.32, 15.09], [-1.88, 10.88, 16.27], [0.02, 12.23, 16.28], [-1.95, 16.35, 17.46], [-1.99, 9.28, 17.94], [0.01, 13.22, 18.49], [-1.9, 14.53, 18.91], [-1.94, 10.21, 20.04], [-0.0, 11.53, 20.19], [-1.92, 15.44, 21.12], [-0.0, 16.76, 21.48], [-0.0, 12.4, 22.39], [-1.93, 13.72, 22.73], [-1.94, 9.27, 23.64], [-0.0, 10.59, 23.92], [-1.93, 14.59, 24.93], [-0.0, 15.92, 25.21], [-0.0, 11.47, 26.12], [-1.93, 12.78, 26.46], [-1.93, 8.43, 27.37], [-0.0, 9.75, 27.74], [-1.93, 13.64, 28.65], [-0.0, 14.98, 28.8], [-0.0, 10.66, 29.95], [-1.93, 11.95, 30.35], [1.93, 11.95, 2.2], [3.85, 10.65, 2.6], [3.85, 14.97, 3.74], [1.93, 13.64, 3.9], [3.85, 9.74, 4.81], [1.93, 8.42, 5.18], [1.93, 12.76, 6.1], [3.85, 11.45, 6.43], [3.86, 15.9, 7.34], [1.93, 14.57, 7.63], [3.86, 10.57, 8.63], [1.93, 9.24, 8.92], [1.93, 13.7, 9.82], [3.86, 12.39, 10.16], [3.86, 16.72, 11.08], [1.93, 15.41, 11.45], [3.86, 11.52, 12.36], [1.94, 10.18, 12.52], [1.94, 14.5, 13.67], [3.86, 13.21, 14.07], [1.94, 9.28, 14.63], [1.9, 16.36, 15.08], [1.96, 10.92, 16.28], [3.89, 12.25, 16.28], [1.9, 16.36, 17.46], [1.94, 9.3, 17.94], [3.86, 13.22, 18.49], [1.93, 14.52, 18.89], [1.93, 10.21, 20.04], [3.85, 11.54, 20.2], [1.92, 15.43, 21.1], [3.83, 16.77, 21.49], [3.85, 12.41, 22.4], [1.92, 13.72, 22.72], [1.92, 9.26, 23.64], [3.85, 10.6, 23.92], [1.92, 14.59, 24.92], [3.84, 15.93, 25.21], [3.85, 11.47, 26.12], [1.92, 12.78, 26.45], [1.92, 8.43, 27.37], [3.85, 9.75, 27.74], [1.92, 13.64, 28.65], [3.85, 14.98, 28.8], [3.85, 10.66, 29.96], [1.92, 11.95, 30.35], [1.0, 5.98, 16.42]]}, "notes_on_the_results": {"doubts": ["For As as an interstitial, or on a site beside an interstitial Si atom, at the boundary: in PBEsol, its highest point along [11-6] has a filled level above the crystal's conduction edge, so the defect's own charge there may not be the cell's.", "For As as an interstitial, or on a site beside an interstitial Si atom, at the boundary: its highest hop along [11-6] moves 4 atoms at once, by 9.1 Å in all, in a cell only 10.2 Å wide, so its barrier may depend on that width."]}, "run_times": ["search for forms and paths on the learned potential PET-MAD (157 atoms): 4,943 s on 16 vCPUs (Intel Xeon).", "r²SCAN relaxations of forms, paths and saddles in the DFT code, 48 runs (157 atoms): 101 to 20,124 s each on 8 vCPUs (AMD EPYC, Intel Xeon).", "search for forms and paths on the learned potential PET-MAD, 26 runs (157 to 217 atoms): 7 to 12,451 s each on 8 vCPUs (AMD EPYC, Intel Xeon).", "r²SCAN single point, with a search for lower electronic states, in the DFT code, 8 runs (156 to 157 atoms): 342 to 1,628 s each on 8 vCPUs (AMD EPYC, Intel Xeon).", "HSE06 stresses of the perfect crystal, for its lattice, in the DFT code (2 atoms): 7 s on 16 vCPUs (AMD EPYC).", "HSE06 single point, with a search for lower electronic states, in the DFT code, 5 runs (157 to 216 atoms): 21 to 42 s each on one H100.", "r²SCAN electronic permittivity of the perfect crystal (2 atoms): 3 s on 16 vCPUs (AMD EPYC).", "DD-PBE0 stresses of the perfect crystal, for its lattice, in the DFT code (2 atoms): 12 s on 16 vCPUs (AMD EPYC).", "DD-PBE0 single point, with a search for lower electronic states, in the DFT code, 6 runs (156 to 217 atoms): 20 to 58 s each on one H100.", "PBEsol stresses of the perfect crystal, for its lattice, in the DFT code (2 atoms): 3 s on 16 vCPUs (AMD EPYC).", "PBEsol single point, with a search for lower electronic states, in the DFT code, 8 runs (156 to 217 atoms): 159 to 1,889 s each on 8 vCPUs (AMD EPYC, Intel Xeon).", "HSE06 single point, with a search for lower electronic states, in the DFT code, 3 runs (156 to 217 atoms): 19 to 30 s each on one H200.", "r²SCAN band edges of the perfect crystal (2 atoms): 3 s on 16 vCPUs (AMD EPYC).", "HSE06 band edges of the perfect crystal (2 atoms): 5 s on 16 vCPUs (AMD EPYC).", "DD-PBE0 band edges of the perfect crystal (2 atoms): 5 s on 16 vCPUs (AMD EPYC).", "PBEsol band edges of the perfect crystal (2 atoms): 3 s on 16 vCPUs (AMD EPYC).", "r²SCAN relaxations of forms, paths and saddles in the DFT code, 14 runs (217 atoms): 93 to 1,602 s each on 16 vCPUs (AMD EPYC).", "r²SCAN single point, with a search for lower electronic states, in the DFT code, 2 runs (217 atoms): 24 to 27 s each on one H200.", "r²SCAN single point, with a search for lower electronic states, in the DFT code (217 atoms): 26 s on one H100.", "DD-PBE0 single point, with a search for lower electronic states, in the DFT code, 2 runs (216 to 217 atoms): 28 to 32 s each on one H200.", "r²SCAN single point, with a search for lower electronic states, in the DFT code (216 atoms): 206 s on 16 vCPUs (AMD EPYC)."]}